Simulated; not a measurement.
{"formula": "Pt8In2Bi", "space_group": "P4/mmm", "property": "Bader charges", "method": {"name": "r²SCAN, with Bader's analysis of the density", "program": "our DFT code", "known_error": "In our tests on over 100 crystals, our DFT code's and VASP's mean charges of an element differed by 0.01 e in the median, and by about 0.3 e at most, in perchlorates, where our DFT code's match a calculation with all the electrons."}, "notes": ["A Bader charge is not an oxidation state: in a salt it's usually smaller, and in an alloy it also counts how the atoms share the space.", "Our own script averages the atoms' charges, and gives any maximum of the density on a bond between two like atoms of a non-metal or metalloid to those atoms.", "Electrons between the atoms, as in an electride, count as an atom's unless the density has a maximum there.", "The values leave out spin–orbit coupling."], "structure": {"cell": {"a": 4.018, "c": 11.892}, "sites": [["Pt", "2e", 0, 0.5, 0.5], ["Pt", "2g", 0, 0, 0.3322], ["Pt", "4i", 0, 0.5, 0.1641], ["In", "2h", 0.5, 0.5, 0.3315], ["Bi", "1a", 0, 0, 0]], "relaxed_in": "r²SCAN", "starting_structure": "a guess, made by putting other elements into another crystal's structure, and relaxing or resizing it with learned potentials"}, "values": {"mean_charges_e": {"Pt": -0.39, "In": 1.17, "Bi": 0.79}, "mean_basin_volumes_Å3": {"Pt": 18.3, "In": 12.7, "Bi": 20.1}}, "ground_state": {"method": "r²SCAN", "program": "our DFT code", "energy_above_hull_meV_per_atom": 31, "magnetic_order": "none"}, "run_times": {"this_property": ["Our DFT code, r²SCAN single point with Bader charges (11 atoms, 432 k-points): 37 s on 4 vCPUs (Intel Xeon)."]}}